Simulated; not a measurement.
{"formula": "Ag2SiTe3", "space_group": "Cc", "property": "surface energy and band edges", "of": {"face": "(1 1 -1)", "terminations": ["Te, with Si at 1.46 Å beneath it as cut", "Te, with Ag at 0.42 Å beneath it as cut"]}, "method": {"name": "r²SCAN+rVV10 on a slab", "program": "dft"}, "notes": ["The cut isn't flat, but goes round some atoms.", "The cut breaks 7.6 Ag–Te (2.75 to 2.92 Å) and 1.5 Si–Te (2.62 Å) bonds per nm², for the two new faces together.", "The slab's two sides differ, so its energy and stress are their means, and any pair of numbers is in the order of the terminations.", "The slab is bare and stoichiometric. A learned potential (PET-OMat) chose its cut.", "The values leave out spin–orbit coupling.", "The remaining notes are on the crystal's structure and ground state.", "r²SCAN+rVV10 puts Cu's and Ag's filled d levels too high, so such a compound's gap is typically 0.6 to 1.1 eV too narrow, and can close.", "With spin–orbit coupling a gap in r²SCAN+rVV10 is usually too narrow, so it needn't be nearer the real one than the gap without."], "caution": "Some of these results are doubtful; see the notes after them.", "values": {"mean_surface_energy_J_per_m2": null, "ionisation_energy_eV": null, "electron_affinity_eV": null}, "structure": {"cell": {"a": 7.431, "b": 13.48, "c": 7.399, "beta": 105.87}, "sites": [["Ag", "4a", 0, 0.0958, 0], ["Ag", "4a", 0.0325, 0.2654, 0.5385], ["Si", "4a", 0.0421, 0.42, 0.0421], ["Te", "4a", 0.3884, 0.4161, 0.1143], ["Te", "4a", 0.3988, 0.0695, 0.1777], ["Te", "4a", 0.4135, 0.2321, 0.6507]], "relaxed_in": "r²SCAN+rVV10", "starting_structure": "a guess, made by putting other elements into another crystal's structure, and relaxing or resizing it with learned potentials", "slab": {"atoms": 36, "thickness_A": 16.3, "surface_cell": {"a": 7.7, "b": 8.94, "gamma": 107.0}}}, "ground_state": {"method": "r²SCAN+rVV10", "program": "dft", "energy_above_hull_meV_per_atom": 21, "magnetic_order": "none"}, "notes_on_the_results": {"notes": ["As cut, the slab has an electric field inside, from a polar cut or from charge that passes between its sides, and it wasn't relaxed. Another termination of this face needn't have one. Such a field tilts a slab's levels, and makes its energy depend on its thickness. So its figures are unreliable, and none is given as a value.", "The remaining notes are on the crystal's structure and ground state.", "Another structure of this formula, one built by analogy with a form of Ag₂SiS₃, in space group P2_1/c, lies 6 meV per atom below the crystal."], "on_the_method": {"known_error": "None applies, since it gives no value."}}, "run_times": {"this_property": ["The learned potential PET-OMat, first guess at the structure, which DFT may not use (12 atoms): 12 s on 4 vCPUs (Intel Xeon).", "The learned potential PET-OMat, screening and relaxations of candidate slabs, 5 runs (at most 128 atoms): from 61 s (1 face) to 8.2 min (14 faces) on 16 vCPUs, summing to 15 min.", "r²SCAN+rVV10 single point, 31 runs: from 14 s (24 atoms, 6 k-points, cell with vacuum) to 5.6 min (60 atoms, 48 k-points, cell with vacuum) on 16 vCPUs (AMD EPYC), summing to 51 min.", "r²SCAN+rVV10 single point, 3 runs (12 atoms): from 28 s to 40 s (both of those: 80 k-points) on 4 vCPUs (AMD EPYC), summing to 1.8 min.", "r²SCAN+rVV10 relaxation in a fixed cell, 8 runs (cell with vacuum): from 54 s (24 atoms, 9 k-points, 9 steps) to 4.3 min (60 atoms, 20 k-points, 6 steps) on 16 vCPUs (AMD EPYC), summing to 15 min.", "r²SCAN+rVV10 single point with band energies, 3 runs (cell with vacuum): from 77 s (36 atoms, 16 k-points, bands at 20 k-points) to 4.7 min (60 atoms, 48 k-points, bands at 17 k-points) on 16 vCPUs (AMD EPYC), summing to 7.3 min.", "r²SCAN+rVV10 single point with band energies, 2 runs (12 atoms, bands at 1 k-point): 19 s (45 k-points) and 24 s (4×4×4 k-mesh) on 4 vCPUs (AMD EPYC).", "HSE06 single point with band energies (12 atoms, 45 k-points, bands at 4 k-points): 71 s on 16 vCPUs (AMD EPYC).", "HSE06 single point, 2 runs: 3.1 min (12 atoms, 45 k-points) and 12 min (24 atoms, 6 k-points, cell with vacuum) on 16 vCPUs (AMD EPYC).", "Together these used 28 vCPU-hours.", "These runs were for 10 cuts of its faces together."]}}